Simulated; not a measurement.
{"material": "Fm-3m HoS(100) on Fm-3m LiI(100)", "family": "metals on semiconductors and insulators", "design": {"substrate": "LiI", "film": "HoS", "fit": 1}, "method": "One abrupt interface between two stoichiometric slabs in vacuum, at 0 K, with the film strained to the substrate. Indices are on the axes of each space group's standard setting. Each crystal was relaxed beforehand in r²SCAN+rVV10 in VASP. The learned potential PET-MAD ranked its faces and endings, and with D3 chose the arrangement, and but for magnetic metals and some other magnets set the film's thinning and inner displacements and each slab's far face, which DFT holds as they are. r²SCAN+rVV10 in our DFT code (PAW, 480 eV, dipole correction) relaxed up to 6 Å on each side of the interface, and the same atoms of each slab alone, for up to three pairs of endings. The values are those of the pair with the highest work of separation less the cost of its two cuts, which is the potential's less what the bare slabs gain in DFT. Band edges are those of the unstrained bulk crystals in HSE06, plus any spin–orbit shift from r²SCAN in VASP, lined up by the atoms' potentials in each slab's middle, and followed to the interface along any field there.", "check_against_measurements": {"summary": "The barriers were compared with published measurements on 249 pairs, whatever face was measured and with a pair's two barriers related by its measured gap, and were 0.45 eV off for electrons and 0.53 for holes (root mean square), with the largest misses on wide gaps. Their differences between two substrates under one metal beat predicting none, though for electrons only narrowly without the gaps of over 5 eV, but those between two metals on one substrate didn't: they were 0.44 eV off against 0.38, though 70% of those measured at 0.2 eV or more had the right sign. The works were compared with those of 62 pairs, mostly from liquid drops on ceramics or glass and then raised by 28% (the median by which the solid metals' calculated surface energies exceed their liquids' measured surface tensions), and were 0.76 J/m² too high on average, most of all on nitrides, SiC and diamond, and their differences were worse than predicting none (1.04 against 0.54 J/m²). The dipole is unchecked. Where two metals' barriers were calculated to differ by 0.65 eV or more, the measured difference was typically a third of that, so a ranking of metals is the calculation's, and may not hold in real contacts. The 25 electron barriers that were calculated at 0.6 eV or less, with 1.5 eV or more for holes, were 0.5 eV too low on average. About a fifth of the library was added after this comparison: most of its magnets, ordered alloys and semimetals, every crystal of over 24 atoms, and those with Pr, Nd or a noble gas. Eleven electron barriers with those metals, seven of them Cr's, were then 0.77 eV off, or 0.43 without Cr on BN, which was 2.2 eV too low. Three more were stopped unfinished.", "properties": {"electron barrier": {"bar": "missed, with an error in a change of substrate of 0.63 eV, against a bar of 0.40 and 1.31 for predicting no change", "least_change_taken_as_resolved": "0.65 eV"}, "hole barrier": {"bar": "missed, with an error in a change of substrate of 0.80 eV, against a bar of 0.40 and 1.71 for predicting no change", "least_change_taken_as_resolved": "0.8 eV"}}, "failed": {"a barrier's change between two metals on one substrate": "an error of 0.44 eV, against a bar of 0.40 and 0.38 for predicting no change", "work of separation": "an error in a change of 1.04 J/m², against a bar of 0.45 and 0.54 for predicting no change"}}, "warnings": ["The 4f electrons of Ho are held in the core, as for a trivalent atom, by pslibrary's PAW files with an added f projector that was set by agreement with VASP.", "Nothing tests how far the two crystals would react in time, or whether this interface could be grown. Other faces, endings or oxygen contents can give very different values."], "caution": "Some of these results are doubtful; see the notes after them.", "substrate": {"formula": "LiI", "space_group": "Fm-3m", "lattice_lengths_A": [5.97, 5.97, 5.97], "face": "(100)", "cells_in_the_ending": 1, "outer_planes_before_relaxing": "LiI, LiI at 3.0 Å", "on_the_relaxed_bare_face": "each element's outermost atom lies at a depth of 0.0 Å for I and 0.3 Å for Li", "hse06_gap_eV": 4.96, "r2scan_rvv10_gap_without_spin_orbit_coupling_eV": 4.96, "spin_orbit_coupling_included": true, "bare_ionisation_energy_eV": 6.13, "bare_electron_affinity_eV": 1.16}, "film": {"formula": "HoS", "space_group": "Fm-3m", "lattice_lengths_A": [5.457, 5.457, 5.457], "face": "(100)", "cells_in_the_ending": 1, "outer_planes_before_relaxing": "HoS, HoS at 2.7 Å", "on_the_relaxed_bare_face": "each element's outermost atom lies at a depth of 0.0 Å for S and 0.4 Å for Ho", "note": "The lattice lengths are the unstrained crystal's, and the bare levels the strained film's.", "bare_work_function_eV": 2.39}, "fit": "5 cells of HoS(100) on 4 of LiI(100), with [031] along [011], in 71.3 Å² and 106 atoms; the film is strained by −2.1% and −2.1% in the plane and +0.6% along its normal", "values": {"electron_barrier_eV": 0.66, "hole_barrier_eV": 4.31, "work_of_separation_J_per_m2": 0.34, "shortest_distance_across_A": 2.46, "interface_dipole_eV": 0.57}, "standard_errors": {}, "definitions": {"electron_barrier_eV": "The substrate's conduction edge less the Fermi level.", "hole_barrier_eV": "The Fermi level less the substrate's valence edge.", "work_of_separation_J_per_m2": "The energy to part the interface into two relaxed slabs, with the film still strained.", "shortest_distance_across_A": "The shortest distance between an atom of the substrate and one of the film.", "interface_dipole_eV": "How far joining raises the film's levels against the substrate's, from where a common vacuum level puts them."}, "search": ["the learned potential PET-MAD, with D3's dispersion, relaxed 32 placings, and has a work of separation of 0.53 J/m² for this one", "LiI ends, before relaxing and in one cell of its face, in LiI, LiI at 3.0 Å", "HoS ends, before relaxing and in one cell of its face, in HoS, HoS at 2.7 Å", "the potential has no spin, and was given Y in place of Ho"], "other_endings": [], "bonding": "shortest distance across 2.46 Å (S–Li, the film's atom first); contacts within 1.17 times their covalent radii and 0.7 Å of both atoms' shortest: S–Li 1.4 per nm² at 2.46 Å, Ho–I 5.6 per nm² at 3.44–3.72 Å", "structure": {"cell_A": [[8.443, 0.0, 0.0], [0.0, 8.443, 0.0], [0.0, 0.0, 46.08]], "symbols": "Li I Li I Li I Li I Li I Li I Li I Li I Li I Li I Li I Li I Li I Li I Li I Li I Li I Li I Li I Li I Li I Li I Li I Li I Li I Li I Li I Li I Ho S Ho S Ho S Ho S Ho S Ho S Ho S Ho S Ho S Ho S Ho S Ho S Ho S Ho S Ho S Ho S Ho S Ho S Ho S Ho S Ho S Ho S Ho S Ho S Ho S", "substrate_atoms": 56, "positions_from_the_learned_potential_A": [[0.01, 0.0, 6.83], [2.12, 2.11, 6.57], [2.12, 2.12, 9.5], [0.0, 8.44, 9.63], [0.0, 8.44, 12.55], [2.11, 2.11, 12.55], [2.11, 2.11, 15.53], [0.0, 0.0, 15.53], [0.0, 8.44, 18.52], [2.11, 2.11, 18.52], [2.09, 2.16, 21.23], [8.43, 8.41, 21.53], [7.92, 7.71, 24.16], [2.45, 2.98, 25.08], [0.01, 4.22, 6.83], [2.12, 6.33, 6.57], [2.12, 6.34, 9.5], [0.0, 4.22, 9.63], [0.0, 4.22, 12.55], [2.11, 6.33, 12.55], [2.11, 6.33, 15.53], [8.44, 4.22, 15.53], [0.0, 4.22, 18.52], [2.11, 6.33, 18.52], [2.06, 6.41, 21.23], [0.03, 4.21, 21.67], [8.24, 3.72, 24.42], [1.99, 7.14, 25.01], [4.23, 0.0, 6.83], [6.34, 2.11, 6.57], [6.35, 2.12, 9.5], [4.22, 8.44, 9.63], [4.22, -0.0, 12.55], [6.33, 2.11, 12.55], [6.33, 2.11, 15.53], [4.22, -0.0, 15.53], [4.22, -0.0, 18.52], [6.33, 2.11, 18.52], [6.35, 2.13, 21.27], [4.23, 0.03, 21.68], [3.93, 0.75, 24.35], [6.7, 1.5, 25.0], [4.23, 4.22, 6.83], [6.34, 6.33, 6.57], [6.35, 6.34, 9.5], [4.22, 4.22, 9.63], [4.22, 4.22, 12.55], [6.33, 6.33, 12.55], [6.33, 6.33, 15.53], [4.22, 4.22, 15.53], [4.22, 4.22, 18.52], [6.33, 6.33, 18.52], [6.31, 6.29, 21.22], [4.22, 4.26, 21.57], [3.74, 5.15, 24.16], [6.27, 5.63, 25.03], [6.05, 5.12, 39.15], [5.21, 2.59, 39.51], [5.21, 2.59, 36.6], [6.05, 5.12, 36.51], [6.05, 5.12, 33.79], [5.21, 2.59, 33.79], [5.21, 2.59, 31.01], [6.06, 5.12, 31.02], [6.06, 5.13, 28.31], [5.19, 2.6, 28.2], [7.74, 1.75, 39.15], [6.9, 7.66, 39.51], [6.9, 7.65, 36.6], [7.74, 1.75, 36.51], [7.74, 1.75, 33.79], [6.9, 7.66, 33.79], [6.9, 7.66, 31.01], [7.74, 1.75, 31.01], [7.71, 1.74, 28.3], [6.91, 7.66, 28.19], [2.67, 3.43, 39.15], [1.83, 0.9, 39.51], [1.83, 0.9, 36.6], [2.67, 3.43, 36.51], [2.67, 3.44, 33.79], [1.83, 0.9, 33.79], [1.84, 0.9, 31.01], [2.67, 3.44, 31.02], [2.67, 3.42, 28.31], [1.83, 0.9, 28.2], [4.36, 0.06, 39.15], [3.52, 5.97, 39.51], [3.52, 5.97, 36.6], [4.36, 0.06, 36.51], [4.36, 0.06, 33.79], [3.52, 5.97, 33.79], [3.52, 5.97, 31.01], [4.37, 0.06, 31.1], [4.37, 0.05, 28.49], [3.54, 5.96, 28.19], [0.99, 6.81, 39.15], [0.14, 4.28, 39.51], [0.14, 4.28, 36.6], [0.98, 6.81, 36.51], [0.99, 6.81, 33.79], [0.14, 4.28, 33.79], [0.14, 4.28, 30.98], [0.99, 6.81, 31.01], [1.02, 6.81, 28.3], [0.14, 4.28, 28.11]], "relaxed_positions_A": [[0.01, 0.0, 6.83], [2.12, 2.11, 6.57], [2.12, 2.12, 9.5], [0.0, 8.44, 9.63], [0.0, 8.44, 12.55], [2.11, 2.11, 12.55], [2.11, 2.11, 15.53], [0.0, 0.0, 15.53], [0.0, 8.44, 18.52], [2.11, 2.11, 18.52], [2.09, 2.21, 21.47], [8.43, 8.43, 21.5], [8.01, 7.98, 24.31], [2.35, 2.74, 24.88], [0.01, 4.22, 6.83], [2.12, 6.33, 6.57], [2.12, 6.34, 9.5], [0.0, 4.22, 9.63], [0.0, 4.22, 12.55], [2.11, 6.33, 12.55], [2.11, 6.33, 15.53], [8.44, 4.22, 15.53], [0.0, 4.22, 18.52], [2.11, 6.33, 18.52], [2.05, 6.39, 21.52], [0.03, 4.23, 21.53], [8.31, 3.97, 25.46], [2.02, 6.93, 24.8], [4.23, 0.0, 6.83], [6.34, 2.11, 6.57], [6.35, 2.12, 9.5], [4.22, 8.44, 9.63], [4.22, 0.0, 12.55], [6.33, 2.11, 12.55], [6.33, 2.11, 15.53], [4.22, 0.0, 15.53], [4.22, 0.0, 18.52], [6.33, 2.11, 18.52], [6.43, 2.16, 21.76], [4.23, 0.06, 21.62], [3.98, 0.56, 24.42], [6.59, 1.76, 24.74], [4.23, 4.22, 6.83], [6.34, 6.33, 6.57], [6.35, 6.34, 9.5], [4.22, 4.22, 9.63], [4.22, 4.22, 12.55], [6.33, 6.33, 12.55], [6.33, 6.33, 15.53], [4.22, 4.22, 15.53], [4.22, 4.22, 18.52], [6.33, 6.33, 18.52], [6.37, 6.24, 21.48], [4.22, 4.28, 21.54], [3.82, 4.9, 24.32], [6.3, 5.86, 24.79], [6.05, 5.1, 38.98], [5.21, 2.56, 39.34], [5.21, 2.56, 36.43], [6.05, 5.1, 36.34], [6.05, 5.1, 33.62], [5.21, 2.57, 33.62], [5.21, 2.58, 30.84], [6.06, 5.1, 30.91], [6.04, 5.11, 28.26], [5.19, 2.56, 28.06], [7.74, 1.72, 38.98], [6.9, 7.63, 39.34], [6.9, 7.63, 36.43], [7.74, 1.72, 36.34], [7.74, 1.72, 33.62], [6.9, 7.63, 33.62], [6.91, 7.62, 30.84], [7.74, 1.72, 30.92], [7.72, 1.71, 28.28], [6.9, 7.64, 28.05], [2.67, 3.41, 38.98], [1.83, 0.88, 39.34], [1.83, 0.87, 36.43], [2.67, 3.41, 36.34], [2.67, 3.41, 33.62], [1.83, 0.88, 33.62], [1.82, 0.88, 30.84], [2.67, 3.4, 30.91], [2.67, 3.38, 28.24], [1.83, 0.85, 28.06], [4.36, 0.03, 38.98], [3.52, 5.94, 39.34], [3.52, 5.94, 36.43], [4.36, 0.03, 36.34], [4.36, 0.03, 33.62], [3.52, 5.94, 33.62], [3.52, 5.93, 30.83], [4.36, 0.03, 30.95], [4.37, 0.02, 28.35], [3.53, 5.93, 28.04], [0.99, 6.79, 38.98], [0.14, 4.25, 39.34], [0.14, 4.25, 36.43], [0.98, 6.79, 36.34], [0.99, 6.79, 33.62], [0.14, 4.25, 33.62], [0.14, 4.25, 30.77], [0.99, 6.78, 30.91], [1.01, 6.78, 28.26], [0.13, 4.24, 27.89]], "largest_force_eV_per_A": 0.056}, "notes_on_the_results": {"known_limit": "Against measurements of liquid metals on crystals with a gap, this method's works of separation did worse than predicting no change. They are those of ideal, clean faces, and can be many times the measured ones, above all on diamond, SiC and nitrides. Where our DFT code holds a lanthanide's 4f shell in the core, it uses pslibrary's PAW files with an added f projector. That projector was set by agreement with VASP, so a repeat in VASP isn't wholly independent. Our DFT code often warns that a k-mesh, which is shifted off Γ, lacks the crystal's symmetry. For 107 bulk crystals with that warning, the HSE06 gaps were within 0.1 eV of VASP's. Its effect on the slabs is untested. "}, "run_times": ["structure search with the learned potential PET-MAD and D3 (106 atoms): 114 s on 16 vCPUs (AMD EPYC).", "r²SCAN+rVV10 potentials and edges of a bulk crystal in our DFT code (2 atoms): 4 s on 16 vCPUs (AMD EPYC).", "HSE06 band edges of a bulk crystal in our DFT code (2 atoms): 6 s on 16 vCPUs (AMD EPYC).", "r²SCAN+rVV10 relaxation of a slab in our DFT code, 3 runs (50 to 106 atoms): 23 to 511 s each on 16 vCPUs (AMD EPYC, Intel Xeon).", "r²SCAN+rVV10 single point of a slab in our DFT code, 3 runs (50 to 106 atoms): 37 to 840 s each on 16 vCPUs (AMD EPYC, Intel Xeon)."]}